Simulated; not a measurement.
{"series": "The wires of WSi2 (C11b) along [100]", "what_changes": "the diameter, and with it the cross-section's shape and any surplus element", "about": "These values are gathered from the members' own records, and the series may have further members that aren't given here. A pair of members is compared in the methods that have both. The methods disagree on it if two put it in opposite orders, each by more than any stated margin, and it's otherwise too close to tell if one is within that margin. Signs are counted likewise. A percentage is null where the mean size is within the margin. Agreement between methods doesn't show that they're right.", "quantities": [{"quantity": "the ballistic conductance per area along [100], in 1/(fΩ m²)", "methods_and_checks": [{"for": ["0.46 nm, of W2Si2", "0.57 nm, of W2Si4", "0.80 nm, of W4Si8", "1.06 nm, of W7Si14", "1.26 nm, of W10Si20", "1.65 nm, of W17Si34"], "about": "Plane-wave DFT in VASP, for perfect, free-standing cuts through the crystal, relaxed in r²SCAN in their shortest repeat, and scaled to each other method's lattice. PBEsol+SOC has spin–orbit coupling. Sizes are nominal. The ballistic conductance counts the open channels at 300 K, and isn't a resistivity. It hasn't been checked against measurements."}, {"for": ["2.04 nm, of W26Si52"], "about": "Plane-wave DFT in VASP, for perfect, free-standing cuts through the crystal, relaxed in r²SCAN in their shortest repeat, and scaled to each other method's lattice. Sizes are nominal. The ballistic conductance counts the open channels at 300 K, and isn't a resistivity. It hasn't been checked against measurements."}], "members": [{"member": "0.46 nm, of W2Si2", "note": "The density hadn't fully settled in the relaxation's last step, so the structure and the moments that are listed with it are less sure. It has moments in r²SCAN, unlike the bulk in these runs. r²SCAN tends to overestimate a metal's moments, so they may be too large or spurious. The methods differ by over half on the largest moment, which is part of their spread. PBEsol's state has some spin, which PBEsol+SOC leaves out, so their difference needn't have the size, or even the sign, of spin–orbit coupling's own effect.", "r²SCAN": 0.93, "PBEsol": 1.84, "RPBE": 1.67, "PBEsol+SOC": 1.85}, {"member": "0.57 nm, of W2Si4", "note": "An atom moved by 0.6 Å from the ideal cut, so this has partly rebuilt itself, and may no longer have the named faces or the crystal's packing. In r²SCAN it has a gap, so only thermal carriers conduct, and their number is very unsure, as these functionals usually underestimate gaps. The work function is then counted from within that gap. In PBEsol, RPBE and PBEsol+SOC the conductance changes by over half within 0.1 eV of the chemical potential, so a small error in the levels would move it much.", "r²SCAN": 0.167, "PBEsol": 0.457, "RPBE": 0.358, "PBEsol+SOC": 0.424}, {"member": "0.80 nm, of W4Si8", "note": "In r²SCAN and PBEsol the conductance changes by over half within 0.1 eV of the chemical potential, so a small error in the levels would move it much.", "r²SCAN": 0.376, "PBEsol": 0.379, "RPBE": 0.421, "PBEsol+SOC": 0.422}, {"member": "1.06 nm, of W7Si14", "note": "It has moments in r²SCAN, unlike the bulk in these runs. r²SCAN tends to overestimate a metal's moments, so they may be too large or spurious. The methods differ by over half on the largest moment, which is part of their spread. Its moments gain only 9 meV, on few k-points, and weren't checked on denser ones, which removed some such gains in other wires.", "r²SCAN": 0.431, "PBEsol": 0.369, "RPBE": 0.383, "PBEsol+SOC": 0.46}, {"member": "1.26 nm, of W10Si20", "note": "In r²SCAN two starts ended in different states of the spins. ", "r²SCAN": 0.34, "PBEsol": 0.342, "RPBE": 0.332, "PBEsol+SOC": 0.326}, {"member": "1.65 nm, of W17Si34", "note": "It has moments in r²SCAN, unlike the bulk in these runs. r²SCAN tends to overestimate a metal's moments, so they may be too large or spurious. The methods differ by over half on the largest moment, which is part of their spread.", "r²SCAN": 0.308, "PBEsol": 0.342, "RPBE": 0.337, "PBEsol+SOC": 0.311}, {"member": "2.04 nm, of W26Si52", "note": "It has moments in r²SCAN, unlike the bulk in these runs. r²SCAN tends to overestimate a metal's moments, so they may be too large or spurious. The methods differ by over half on the largest moment, which is part of their spread. Its moments gain only 28 meV, on few k-points, and weren't checked on denser ones, which removed some such gains in other wires.", "r²SCAN": 0.334, "PBEsol": 0.346, "RPBE": 0.339}], "agreement": {"margin": 0.004, "all methods": {"on_each_member's_sign": {"agree": 7, "disagree": 0}, "on_each_pair's_order": {"agree": 12, "disagree": 8, "too_close_to_tell": 1}}, "PBEsol against r²SCAN": {"on_each_member's_sign": {"agree": 7, "disagree": 0}, "on_each_pair's_order": {"agree": 12, "disagree": 6, "too_close_to_tell": 3}, "mean_difference": 0.17, "mean_absolute_difference_as_percent_of_the_mean_size": 45.5, "mean_absolute_difference_in_changes_between_members_as_percent_of_their_mean_size": 136.7}, "RPBE against r²SCAN": {"on_each_member's_sign": {"agree": 7, "disagree": 0}, "on_each_pair's_order": {"agree": 14, "disagree": 6, "too_close_to_tell": 1}, "mean_difference": 0.136, "mean_absolute_difference_as_percent_of_the_mean_size": 36.9, "mean_absolute_difference_in_changes_between_members_as_percent_of_their_mean_size": 108.7}, "PBEsol+SOC against r²SCAN": {"on_each_member's_sign": {"agree": 6, "disagree": 0}, "on_each_pair's_order": {"agree": 12, "disagree": 2, "too_close_to_tell": 1}, "mean_difference": 0.207, "mean_absolute_difference_as_percent_of_the_mean_size": 49.7, "mean_absolute_difference_in_changes_between_members_as_percent_of_their_mean_size": 129.1}}}, {"quantity": "the excess energy over the bulk and any surplus element, for the nominal surface, in J/m²", "methods_and_checks": [{"for": ["0.46 nm, of W2Si2", "0.57 nm, of W2Si4", "0.80 nm, of W4Si8", "1.06 nm, of W7Si14", "1.26 nm, of W10Si20", "1.65 nm, of W17Si34"], "about": "Plane-wave DFT in VASP, for perfect, free-standing cuts through the crystal, relaxed in r²SCAN in their shortest repeat, and scaled to each other method's lattice. PBEsol+SOC has spin–orbit coupling. Sizes are nominal. The ballistic conductance counts the open channels at 300 K, and isn't a resistivity. It hasn't been checked against measurements."}, {"for": ["2.04 nm, of W26Si52"], "about": "Plane-wave DFT in VASP, for perfect, free-standing cuts through the crystal, relaxed in r²SCAN in their shortest repeat, and scaled to each other method's lattice. Sizes are nominal. The ballistic conductance counts the open channels at 300 K, and isn't a resistivity. It hasn't been checked against measurements."}], "members": [{"member": "0.46 nm, of W2Si2", "note": "The density hadn't fully settled in the relaxation's last step, so the structure and the moments that are listed with it are less sure. It has moments in r²SCAN, unlike the bulk in these runs. r²SCAN tends to overestimate a metal's moments, so they may be too large or spurious. The methods differ by over half on the largest moment, which is part of their spread. PBEsol's state has some spin, which PBEsol+SOC leaves out, so their difference needn't have the size, or even the sign, of spin–orbit coupling's own effect.", "r²SCAN": 2.83, "PBEsol": 2.97, "RPBE": 2.42}, {"member": "0.57 nm, of W2Si4", "note": "An atom moved by 0.6 Å from the ideal cut, so this has partly rebuilt itself, and may no longer have the named faces or the crystal's packing. In r²SCAN it has a gap, so only thermal carriers conduct, and their number is very unsure, as these functionals usually underestimate gaps. The work function is then counted from within that gap. In PBEsol, RPBE and PBEsol+SOC the conductance changes by over half within 0.1 eV of the chemical potential, so a small error in the levels would move it much.", "r²SCAN": 2.63, "PBEsol": 2.77, "RPBE": 2.24}, {"member": "0.80 nm, of W4Si8", "note": "In r²SCAN and PBEsol the conductance changes by over half within 0.1 eV of the chemical potential, so a small error in the levels would move it much.", "r²SCAN": 2.77, "PBEsol": 2.93, "RPBE": 2.4}, {"member": "1.06 nm, of W7Si14", "note": "It has moments in r²SCAN, unlike the bulk in these runs. r²SCAN tends to overestimate a metal's moments, so they may be too large or spurious. The methods differ by over half on the largest moment, which is part of their spread. Its moments gain only 9 meV, on few k-points, and weren't checked on denser ones, which removed some such gains in other wires.", "r²SCAN": 2.61, "PBEsol": 2.77, "RPBE": 2.26}, {"member": "1.26 nm, of W10Si20", "note": "In r²SCAN two starts ended in different states of the spins. ", "r²SCAN": 2.6, "PBEsol": 2.75, "RPBE": 2.25}, {"member": "1.65 nm, of W17Si34", "note": "It has moments in r²SCAN, unlike the bulk in these runs. r²SCAN tends to overestimate a metal's moments, so they may be too large or spurious. The methods differ by over half on the largest moment, which is part of their spread.", "r²SCAN": 2.73, "PBEsol": 2.87, "RPBE": 2.37}, {"member": "2.04 nm, of W26Si52", "note": "It has moments in r²SCAN, unlike the bulk in these runs. r²SCAN tends to overestimate a metal's moments, so they may be too large or spurious. The methods differ by over half on the largest moment, which is part of their spread. Its moments gain only 28 meV, on few k-points, and weren't checked on denser ones, which removed some such gains in other wires.", "r²SCAN": 2.8, "PBEsol": 2.94, "RPBE": 2.44}], "agreement": {"margin": 0.03, "all methods": {"on_each_member's_sign": {"agree": 7, "disagree": 0}, "on_each_pair's_order": {"agree": 14, "disagree": 0, "too_close_to_tell": 7}}, "PBEsol against r²SCAN": {"on_each_member's_sign": {"agree": 7, "disagree": 0}, "on_each_pair's_order": {"agree": 16, "disagree": 0, "too_close_to_tell": 5}, "mean_difference": 0.147, "mean_absolute_difference_as_percent_of_the_mean_size": 5.4, "mean_absolute_difference_in_changes_between_members_as_percent_of_their_mean_size": 9.1}, "RPBE against r²SCAN": {"on_each_member's_sign": {"agree": 7, "disagree": 0}, "on_each_pair's_order": {"agree": 14, "disagree": 0, "too_close_to_tell": 7}, "mean_difference": -0.37, "mean_absolute_difference_as_percent_of_the_mean_size": 13.7, "mean_absolute_difference_in_changes_between_members_as_percent_of_their_mean_size": 22.3}}}]}